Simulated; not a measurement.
{"series": "Core-level shifts of the host's atoms around a guest on a site of Ga next to an interstitial H in zinc-blende GaAs", "what_changes": "the guest and the charge, and with them at times the shape or the kind of site", "about": "These values are gathered from the members' own records, and the series may have further members that aren't given here. A pair of members is compared in the methods that have both. The methods disagree on it if two put it in opposite orders, each by more than any stated margin, and it's otherwise too close to tell if one is within that margin. Signs are counted likewise. A percentage is null where the mean size is within the margin. Agreement between methods doesn't show that they're right.", "quantities": [{"quantity": "the As 3d shift of any As that is bonded to H, or else of the defect's own As, or else of the one whose bonds it changes most, or if our count of bonds finds none, of the one within 5.5 Å that has the largest initial-state shift, against its own site in the perfect crystal (or, if it's on none, the mean of the sites), in eV", "methods_and_checks": ["Each is a ΔSCF shift in VASP, with a whole core hole, on r²SCAN's structure in a cell of 216 sites, and is positive for a higher binding energy. A small v is a vacancy. This method missed its lab check: r²SCAN's shifts of hosts' atoms were a mean 56% off those measured for the same bonds at surfaces, at interfaces and in films, mostly too large at charged defects and too small at neutral ones, and its shifts of guests were 89% off. That of Si–H in silicon had the wrong sign, and no metal's line was checked. This PAW file for As freezes the shallow 3d shell that holds the hole, which can put its shifts off, above all beside O or F. With one k-point, atoms that should be alike beside a deep defect in silicon can differ in their places and shifts, and the most shifted of them is the one given. This host's narrow gap probably gives it the same error."], "members": [{"member": "B_Ga–H_i(+1)", "note": "The As is on or near a site of its own, 1.5 Å from the nearest part of the defect, and has 1 H at 1.54 Å, 1 B at 2.14 Å and 2 Ga at 2.53 Å.", "r²SCAN": 1.11, "HSE06": 1.14, "PBEsol": 0.97}, {"member": "B_Ga–H_i(-1)", "note": "The As is on or near a site of its own, 2.1 Å from the nearest part of the defect, and has 1 B at 2.13 Å and 3 Ga at 2.45 to 2.48 Å.", "r²SCAN": -0.15, "HSE06": -0.15, "PBEsol": -0.14}, {"member": "Be_Ga–H_i(0)", "note": "The As is on or near a site of its own, 1.5 Å from the nearest part of the defect, and has 1 H at 1.53 Å and 3 Ga at 2.46 to 2.47 Å.", "r²SCAN": 0.64, "HSE06": 0.65, "PBEsol": 0.54}, {"member": "Cu_Ga–H_i(-1)", "note": "The As is on or near a site of its own, 1.5 Å from the nearest part of the defect, and has 1 H at 1.54 Å and 3 Ga at 2.45 Å. Another As shifts the other way, by -0.66 eV in r²SCAN.", "r²SCAN": 0.1, "HSE06": 0.13, "PBEsol": 0.05}, {"member": "Mg_Ga–H_i(0)", "note": "The As is on or near a site of its own, 1.5 Å from the nearest part of the defect, and has 1 H at 1.52 Å and 3 Ga at 2.46 to 2.49 Å. Another As shifts the other way, by -0.39 eV in r²SCAN.", "r²SCAN": 0.7, "HSE06": 0.69, "PBEsol": 0.59}, {"member": "Si_Ga–H_i(0)", "note": "The As is on or near a site of its own, 2.4 Å from the nearest part of the defect, and has 1 Si at 2.39 Å and 3 Ga at 2.46 to 2.47 Å. Another As shifts the other way, by -0.29 eV in r²SCAN.", "r²SCAN": 0.14, "HSE06": 0.15, "PBEsol": 0.13}, {"member": "Sn_Ga–H_i(0)", "note": "The As is on or near a site of its own, 2.8 Å from the nearest part of the defect, and has 3 Ga at 2.45 Å and 1 Sn at 2.83 Å.", "r²SCAN": -0.23, "HSE06": -0.25, "PBEsol": -0.22}, {"member": "Zn_Ga–H_i(0)", "note": "The As is on or near a site of its own, 1.5 Å from the nearest part of the defect, and has 1 H at 1.52 Å and 3 Ga at 2.46 Å.", "r²SCAN": 0.56, "HSE06": 0.58, "PBEsol": 0.47}], "agreement": {"margin": 0.1, "all methods": {"on_each_member's_sign": {"agree": 7, "disagree": 0, "too_close_to_tell": 1}, "on_each_pair's_order": {"agree": 24, "disagree": 0, "too_close_to_tell": 4}}, "HSE06 against r²SCAN": {"on_each_member's_sign": {"agree": 7, "disagree": 0, "too_close_to_tell": 1}, "on_each_pair's_order": {"agree": 24, "disagree": 0, "too_close_to_tell": 4}, "mean_difference": 0.00875, "mean_absolute_difference_as_percent_of_the_mean_size": 3.6, "mean_absolute_difference_in_changes_between_members_as_percent_of_their_mean_size": 3.9}, "PBEsol against r²SCAN": {"on_each_member's_sign": {"agree": 7, "disagree": 0, "too_close_to_tell": 1}, "on_each_pair's_order": {"agree": 24, "disagree": 0, "too_close_to_tell": 4}, "mean_difference": -0.06, "mean_absolute_difference_as_percent_of_the_mean_size": 14.3, "mean_absolute_difference_in_changes_between_members_as_percent_of_their_mean_size": 12.5}}}]}